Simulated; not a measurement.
{"formula": "Ba13Y6F43", "space_group": "R3", "property": "orbital make-up of the electronic states", "method": {"name": "r²SCAN, with Löwdin's projections of the states", "program": "our DFT code", "known_error": "In our tests on 61 crystals, our DFT code and VASP agreed within 0.05 eV on a centre and 1 point on a share nine times in ten, but another choice of orbitals often changes a share by 10 to 60% of itself, and typically moves a centre by 0.1 eV, or by 0.3 for an early metal's d and 0.7 for a metal's p."}, "notes": ["Our DFT code projects the states on free atoms' orbitals, made orthogonal by Löwdin's method, and our own script averages over energy, so counts and shares are approximate.", "A shell's centre is the mean energy of the middle 80% of its filled states, over all its element's atoms, and its marks are the means around their 10% and 90% points. Its count includes its share of the bonds, so a formally empty shell has one too.", "What a shell has below the lowest energy that is counted, as in the 2s bands of N, O and F, is left out, so its count can be short.", "Energies are from the Fermi level, and states are counted down to −12 eV, or −17 for Ba 5p. A shell may have gaps between its marks, so its centre is a mean and needn't be a level. Weight in a distant band can pull a mark far out, and the centre too.", "Densities of states are of both spins, and are converged to about 5%, except beside narrow peaks and in dips. Those at the Fermi level are averaged over about 0.1 eV, so beside a steep edge they take in its tail.", "The rest of the states lies in shells that aren't named, such as most elements' outer s, or in no orbital, as between the atoms. Most metals' empty p shells aren't projected on, so their neighbours' counts and shares take in part of that weight.", "The empty d shell of Ba is projected on for the shares, and not for the counts.", "The d shells of Ba and Y are wide enough to take in part of the neighbours' states, so their weight in the filled states and at the Fermi level can be too high.", "These states are calculated without spin–orbit coupling, which would split Ba 5p."], "caution": "The crystal's structure or ground state is in some doubt; see the notes after the results.", "values": {"filled_shells": {"Ba 5p": {"electrons_per_atom": 5.9, "centre_eV": -15.91, "lower_mark_eV": -16.1, "upper_mark_eV": -14.4}, "Y 4d": {"electrons_per_atom": 0.9, "centre_eV": -9.62, "lower_mark_eV": -10.1, "upper_mark_eV": -8.5}, "F 2p": {"electrons_per_atom": 5.6, "centre_eV": -8.76, "lower_mark_eV": -9.8, "upper_mark_eV": -8.0}}, "states_at_the_fermi_level_per_eV_per_atom": 0.2, "mean_states_per_eV_per_atom_in_ranges_from_the_fermi_level": {"−1.5 to 0 eV": 0.011, "−0.3 to 0 eV": 0.054, "0 to 0.3 eV": 0.27, "0 to 1.5 eV": 0.37}, "shares_at_the_fermi_level_percent": {"Ba 5d": 62, "Y 4d": 10, "F 2p": 10, "the rest": 18}, "states_at_the_fermi_level_per_eV_per_atom_of_its_element": {"Ba 5d": 0.58, "Y 4d": 0.21, "F 2p": 0.029}}, "structure": {"cell": {"a": 18.339, "c": 10.446}, "sites": [["Ba", "3a", 0, 0, 0], ["Ba", "9b", 0.0334, 0.2669, 0.3689], ["Ba", "9b", 0.0707, 0.5649, 0.6825], ["Ba", "9b", 0.1003, 0.6988, 0.3369], ["Ba", "9b", 0.1715, 0.4013, 0.6856], ["Y", "9b", 0.0149, 0.1354, 0.6891], ["Y", "9b", 0.1447, 0.1285, 0.3455], ["F", "3a", 0, 0, 0.5942], ["F", "9b", 0.0113, 0.0968, 0.3075], ["F", "9b", 0.0173, 0.1426, 0.9168], ["F", "9b", 0.0288, 0.2653, 0.6192], ["F", "9b", 0.0391, 0.2834, 0.1141], ["F", "9b", 0.0722, 0.8932, 0.5204], ["F", "9b", 0.0793, 0.5722, 0.9378], ["F", "9b", 0.0819, 0.5558, 0.4289], ["F", "9b", 0.0895, 0.7066, 0.5894], ["F", "9b", 0.0931, 0.6959, 0.0836], ["F", "9b", 0.1035, 0.0912, 0.7698], ["F", "9b", 0.1355, 0.1182, 0.1224], ["F", "9b", 0.1733, 0.4128, 0.4312], ["F", "9b", 0.1791, 0.0774, 0.5228], ["F", "9b", 0.1899, 0.4137, 0.9411]], "relaxed_in": "r²SCAN", "starting_structure": "a guess, made by putting other elements into another crystal's structure, and relaxing or resizing it with learned potentials"}, "ground_state": {"method": "r²SCAN", "program": "our DFT code", "energy_above_hull_meV_per_atom": 31, "magnetic_order": "none"}, "notes_on_the_results": {"notes": ["Within 1.5 eV of the Fermi level the density of states, per eV and atom and averaged over about 0.1 eV, is highest (0.73) at the upper end of that range. Unaveraged, it is under 0.002, as in a gap or a very light band, from about −7.12 to −0.17 eV.", "The remaining notes are on the crystal's structure and ground state.", "The ground state's Fermi level lies about 0.2 eV above a gap of about 7.0 eV, with 1 electron between them for every 62 atoms. A functional without exact exchange, or a high symmetry, can spread out a carrier that the real crystal traps."]}, "run_times": {"this_property": ["Our DFT code, r²SCAN single point with density of states, 2 runs (62 atoms, 4×4×4 k-mesh, 8×8×8 k-mesh for the density of states): 24 to 25 min each on 16 vCPUs (Intel Xeon).", "Of these, the runs added for the analysis of the shells (methods run: r²SCAN) used 6.5 vCPU-hours.", "Of these, the runs added for the analysis of the Fermi level (methods run: r²SCAN) used 6.6 vCPU-hours.", "A calculation may also rest on runs that weren't added for it."]}}